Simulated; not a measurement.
{"formula": "Zr5Ir2", "space_group": "C2/c", "property": "Bader charges", "method": {"name": "r²SCAN, with Bader's analysis of the density", "program": "our DFT code", "known_error": "In our tests on over 100 crystals, our DFT code's and VASP's mean charges of an element differed by 0.01 e in the median, and by about 0.3 e at most, in perchlorates, where our DFT code's match a calculation with all the electrons."}, "notes": ["Sites are numbered by element in the order of the structure's list, and are given only where an element's atoms differ by 0.05 e or more.", "A Bader charge is not an oxidation state: in a salt it's usually smaller, and in an alloy it also counts how the atoms share the space.", "Our own script averages the atoms' charges, and gives any maximum of the density on a bond between two like atoms of a non-metal or metalloid to those atoms.", "Electrons between the atoms, as in an electride, count as an atom's unless the density has a maximum there.", "The values leave out spin–orbit coupling."], "values": {"mean_charges_e": {"Zr": 1.2, "Ir": -2.99}, "charges_of_unlike_sites_e": {"Zr1": 1.39, "Zr2": 1.2, "Zr3": 1.1}, "mean_basin_volumes_Å3": {"Zr": 17.7, "Ir": 31.4}}, "structure": {"cell": {"a": 15.271, "b": 6.158, "c": 6.467, "beta": 95.28}, "sites": [["Zr", "4e", 0, 0.0547, 0.25], ["Zr", "8f", 0.0919, 0.3794, 0.9402], ["Zr", "8f", 0.2234, 0.067, 0.2966], ["Ir", "8f", 0.1127, 0.2123, 0.5649]], "relaxed_in": "r²SCAN", "starting_structure": "a guess, made by putting other elements into a known structure and scaling its cell"}, "ground_state": {"method": "r²SCAN", "program": "our DFT code", "energy_above_hull_meV_per_atom": 82, "magnetic_order": "none"}, "run_times": {"this_property": ["Our DFT code, r²SCAN single point with Bader charges (14 atoms, 288 k-points): 18 s on 16 vCPUs (AMD EPYC)."]}}